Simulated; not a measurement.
{"formula": "Pd2PTe2", "space_group": "P6_3/mmc", "property": "Bader charges", "method": {"name": "r²SCAN+rVV10, with Bader's analysis of the density", "program": "our DFT code", "known_error": "In our tests on over 100 crystals, our DFT code's and VASP's mean charges of an element differed by 0.01 e in the median, and by about 0.3 e at most, in perchlorates, where our DFT code's match a calculation with all the electrons."}, "notes": ["A Bader charge is not an oxidation state: in a salt it's usually smaller, and in an alloy it also counts how the atoms share the space.", "Our own script averages the atoms' charges, and gives any maximum of the density on a bond between two like atoms of a non-metal or metalloid to those atoms.", "Electrons between the atoms, as in an electride, count as an atom's unless the density has a maximum there.", "The values leave out spin–orbit coupling."], "values": {"mean_charges_e": {"Pd": -0.07, "P": -0.14, "Te": 0.14}, "mean_basin_volumes_Å3": {"P": 18.0, "Pd": 16.7, "Te": 26.2}}, "structure": {"cell": {"a": 3.877, "c": 15.957}, "sites": [["P", "2c", "1/3", "2/3", 0.25], ["Pd", "4e", 0, 0, 0.167], ["Te", "4f", "1/3", "2/3", 0.5775]], "relaxed_in": "r²SCAN+rVV10", "starting_structure": "a guess, made by putting other elements into a known structure and scaling its cell"}, "ground_state": {"method": "r²SCAN+rVV10", "program": "our DFT code", "energy_above_hull_meV_per_atom": 165, "magnetic_order": "none"}, "run_times": {"this_property": ["Our DFT code, r²SCAN+rVV10 single point with Bader charges (10 atoms, 676 k-points): 33 s on 4 vCPUs (AMD EPYC)."]}}